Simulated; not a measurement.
{"material": "amorphous Si₆₆La₃₄ oxynitride with 6% N", "family": "silicate, aluminate and oxynitride glasses", "design": {"Al": 0, "Mg": 0, "Sr": 0, "La": 34, "Y": 0, "Sc": 0, "Ta": 0, "Ti": 0, "nitrogen": 6}, "nominal_atomic_percent": {"Si": 23.77, "La": 12.24, "O": 60.15, "N": 3.84}, "method": "One small cell of this glass, which a learned potential quenched from the melt. r²SCAN in the DFT code relaxed the atoms without spin, in a cell whose volume the potential had set, and HSE06 was run on the result. A gap lies between a cell's highest filled and lowest empty levels at Γ, so tail and defect states count. The formation energy is from the elements' crystals and O₂ and N₂ molecules, with no correction. The quench is many orders of magnitude faster than any real melt's, and the glass has no hydrogen or pores, so a deposited film may be denser or lighter. This composition may crystallise, unmix or lose nitrogen when it is really melted.", "check_against_measurements": "None of these values has been checked against measurements.", "atoms_in_the_cell": {"La": 9, "N": 3, "O": 47, "Si": 19}, "shows_crystalline_order": false, "formation_energy_ev_per_atom": -3.067, "r2scan_gap_ev": 3.753, "hse06_gap_ev": 5.01, "relaxation": {"converged": true, "steps": 9, "energy_change_ev": -0.172, "largest_force_left_ev_per_angstrom": 0.054}, "structure_from_the_learned_potential": {"cubic_cell_side_angstrom": 10.446, "positions_angstrom": {"La": [[10.417, 1.732, 0.526], [7.909, 3.904, 6.707], [7.482, 7.455, 1.778], [2.617, 6.888, 0.82], [3.632, 3.061, 6.551], [7.985, 3.919, 2.291], [6.119, 0.606, 0.554], [1.027, 5.892, 7.713], [2.322, 9.635, 8.099]], "N": [[10.403, 7.962, 3.858], [1.979, 8.899, 2.136], [7.296, 10.422, 7.213]], "O": [[1.991, 2.514, 10.3], [3.503, 5.786, 6.995], [8.169, 5.9, 0.367], [9.051, 8.904, 8.98], [8.343, 0.878, 9.592], [6.873, 4.458, 9.038], [6.806, 4.072, 4.605], [1.57, 5.678, 4.208], [0.906, 8.346, 6.592], [0.752, 10.121, 9.92], [1.902, 1.284, 7.025], [1.964, 5.211, 9.893], [0.044, 2.725, 2.71], [7.387, 9.664, 2.312], [5.675, 7.146, 8.018], [2.883, 4.954, 2.086], [4.209, 3.777, 9.291], [5.974, 2.44, 7.082], [3.687, 9.798, 4.118], [9.952, 0.36, 7.374], [9.041, 3.565, 0.031], [0.48, 1.223, 4.917], [4.061, 8.288, 6.272], [9.945, 2.888, 6.669], [6.003, 3.488, 0.834], [2.035, 3.737, 7.923], [3.733, 8.086, 9.498], [5.768, 6.248, 5.648], [9.461, 5.56, 3.033], [8.141, 0.419, 4.568], [4.168, 4.657, 4.397], [10.006, 8.28, 1.087], [9.968, 6.34, 5.632], [8.03, 1.612, 2.124], [9.197, 5.218, 8.327], [6.153, 5.949, 2.963], [4.262, 0.009, 1.644], [8.699, 8.639, 5.873], [6.223, 8.409, 10.438], [6.202, 9.182, 5.028], [2.092, 1.035, 2.815], [4.658, 0.384, 6.339], [0.963, 7.647, 9.374], [2.199, 3.177, 4.257], [9.958, 10.33, 2.611], [5.119, 0.591, 8.882], [5.124, 6.001, 10.357]], "Si": [[0.347, 1.518, 6.532], [2.697, 4.632, 3.615], [8.419, 4.813, 9.678], [0.355, 8.898, 2.477], [10.365, 8.726, 9.956], [5.834, 0.861, 7.479], [5.251, 7.493, 9.557], [7.59, 9.779, 5.658], [10.157, 8.056, 5.576], [3.034, 10.144, 2.621], [1.125, 2.03, 3.659], [8.387, 0.291, 2.96], [5.537, 4.398, 10.05], [4.652, 9.513, 5.348], [8.654, 10.389, 8.324], [2.535, 3.76, 9.488], [4.693, 6.817, 6.749], [5.721, 5.262, 4.339], [0.041, 6.235, 4.027]]}}, "structure_relaxed_by_dft": {"cubic_cell_side_angstrom": 10.446, "positions_angstrom": {"La": [[10.389, 1.767, 0.528], [7.888, 3.79, 6.74], [7.487, 7.501, 1.819], [2.626, 6.802, 0.863], [3.643, 3.189, 6.54], [7.942, 3.969, 2.28], [6.105, 0.648, 0.531], [1.009, 5.952, 7.78], [2.448, 9.803, 8.316]], "N": [[0.001, 8.01, 3.853], [1.959, 8.931, 2.082], [7.283, 10.426, 7.192]], "O": [[1.98, 2.413, 10.187], [3.523, 5.779, 7.03], [8.047, 5.863, 0.398], [9.054, 8.918, 8.984], [8.267, 0.889, 9.571], [6.818, 4.417, 9.025], [6.783, 4.022, 4.614], [1.582, 5.694, 3.979], [0.951, 8.406, 6.648], [0.722, 10.137, 9.933], [1.903, 1.322, 7.078], [1.896, 5.147, 9.937], [0.113, 2.744, 2.721], [7.364, 9.724, 2.286], [5.676, 7.157, 8.056], [3.033, 4.799, 2.026], [4.174, 3.743, 9.291], [5.908, 2.404, 7.126], [3.773, 9.681, 4.021], [9.926, 0.415, 7.4], [9.012, 3.574, 0.021], [0.524, 1.23, 4.944], [4.123, 8.231, 6.217], [9.953, 2.906, 6.653], [5.972, 3.448, 0.837], [2.006, 3.785, 7.897], [3.719, 8.049, 9.554], [5.824, 6.163, 5.726], [9.399, 5.63, 3.065], [8.141, 0.448, 4.554], [4.156, 4.716, 4.422], [9.946, 8.319, 1.108], [10.098, 6.38, 5.622], [8.035, 1.672, 2.113], [9.148, 5.218, 8.329], [6.164, 5.974, 3.015], [4.233, 0.012, 1.565], [8.767, 8.681, 5.868], [6.209, 8.386, 0.027], [6.268, 9.125, 4.986], [2.162, 1.046, 2.866], [4.69, 0.343, 6.234], [0.949, 7.62, 9.468], [2.225, 3.195, 4.294], [9.949, 10.383, 2.604], [4.989, 0.47, 8.8], [5.081, 5.964, 10.366]], "Si": [[0.358, 1.532, 6.555], [2.737, 4.597, 3.549], [8.354, 4.816, 9.673], [0.345, 8.953, 2.46], [10.35, 8.736, 9.974], [5.773, 0.809, 7.439], [5.238, 7.466, 9.592], [7.617, 9.784, 5.639], [10.247, 8.098, 5.584], [3.043, 10.131, 2.582], [1.166, 2.03, 3.682], [8.373, 0.34, 2.938], [5.494, 4.366, 10.064], [4.697, 9.447, 5.287], [8.636, 10.396, 8.326], [2.499, 3.721, 9.468], [4.728, 6.794, 6.776], [5.739, 5.246, 4.369], [0.055, 6.275, 3.991]]}}, "run_times": ["a learned potential's quench at 7 K/ps in LAMMPS, 4 melts to a run, 4 runs (397 to 400 atoms): 3,238 to 4,984 s each on 4 vCPUs (AMD EPYC).", "a learned potential's quench of 6 small cells in LAMMPS (78 atoms): 182 s on 4 vCPUs (AMD EPYC).", "r²SCAN relaxation, 6 runs (78 to 83 atoms): 31 to 148 s each on 16 vCPUs (AMD EPYC, Intel Xeon).", "r²SCAN single point, 6 runs (78 to 83 atoms): 9 to 14 s each on 16 vCPUs (AMD EPYC, Intel Xeon).", "HSE06 single point, 6 runs (78 to 83 atoms): 15 to 27 s each on 16 vCPUs (AMD EPYC, Intel Xeon)."]}